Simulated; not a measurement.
{"series": "Adsorption of CH4 on wurtzite ZnO(10-10)", "what_changes": "how the surface is ended", "about": "These values are gathered from the members' own records, and the series may have further members that aren't given here. A pair of members is compared in the methods that have both. The methods disagree on it if two put it in opposite orders, each by more than any stated margin, and it's otherwise too close to tell if one is within that margin. Signs are counted likewise. A percentage is null where the mean size is within the margin. Agreement between methods doesn't show that they're right.", "quantities": [{"quantity": "adsorption energy, in eV", "methods_and_checks": ["Plane-wave PAW DFT, with one adsorbate in a periodic slab's cell. A learned potential proposed the poses, r²SCAN+rVV10 relaxed the best, and the other functionals took its lowest structure, which they relaxed again on metals and left as it was elsewhere, so another form may be lower in them. Each value is for the lowest structure found in which the adsorbate stays whole, counted from the clean slab and the free adsorbate, and is negative for binding. A member that reacted in every start, or in effect in its lowest structure, is missing. Reactions weren't searched for and no barrier was calculated, so a member with no remark on a lower product may be only metastable too. Members can also differ in their cell, as each one's coverage shows, and unlike surfaces in their slab's thickness and in how fully they're ended."], "members": [{"member": "bare wurtzite ZnO(10-10)", "note": "0.7 per nm²; no bond to the surface", "r²SCAN+rVV10": -0.32, "rev-vdW-DF2": -0.22, "RPBE-D3": -0.3, "HSE06-D3": -0.3, "ωB97M-V": -0.3}, {"member": "fluorinated wurtzite ZnO(10-10), with 11.9 F per nm²", "note": "0.7 per nm²; no bond to the surface; counted from a metastable form of the clean slab; its class is unchecked against measurements", "r²SCAN+rVV10": -0.22, "rev-vdW-DF2": -0.14, "RPBE-D3": -0.19, "HSE06-D3": -0.19, "ωB97M-V": -0.2}, {"member": "hydroxylated wurtzite ZnO(10-10), with 3.0 terminal OH, 3.0 bridging OH and 3.0 H₂O per nm²", "note": "0.7 per nm²; no bond to the surface; its class is unchecked against measurements", "r²SCAN+rVV10": -0.22, "rev-vdW-DF2": -0.16, "RPBE-D3": -0.23, "HSE06-D3": -0.2, "ωB97M-V": -0.21}], "agreement": {"margin": 0.05, "all methods": {"on_each_member's_sign": {"agree": 3, "disagree": 0}, "on_each_pair's_order": {"agree": 2, "disagree": 0, "too_close_to_tell": 1}}, "rev-vdW-DF2 against r²SCAN+rVV10": {"on_each_member's_sign": {"agree": 3, "disagree": 0}, "on_each_pair's_order": {"agree": 2, "disagree": 0, "too_close_to_tell": 1}, "mean_difference": 0.08, "mean_absolute_difference_as_percent_of_the_mean_size": 31.6, "mean_absolute_difference_in_changes_between_members_as_percent_of_their_mean_size": 40.0}, "RPBE-D3 against r²SCAN+rVV10": {"on_each_member's_sign": {"agree": 3, "disagree": 0}, "on_each_pair's_order": {"agree": 2, "disagree": 0, "too_close_to_tell": 1}, "mean_difference": 0.0133, "mean_absolute_difference_as_percent_of_the_mean_size": 7.9, "mean_absolute_difference_in_changes_between_members_as_percent_of_their_mean_size": 40.0}, "HSE06-D3 against r²SCAN+rVV10": {"on_each_member's_sign": {"agree": 3, "disagree": 0}, "on_each_pair's_order": {"agree": 2, "disagree": 0, "too_close_to_tell": 1}, "mean_difference": 0.0233, "mean_absolute_difference_as_percent_of_the_mean_size": 9.2, "mean_absolute_difference_in_changes_between_members_as_percent_of_their_mean_size": 10.0}, "ωB97M-V against r²SCAN+rVV10": {"on_each_member's_sign": {"agree": 3, "disagree": 0}, "on_each_pair's_order": {"agree": 2, "disagree": 0, "too_close_to_tell": 1}, "mean_difference": 0.0167, "mean_absolute_difference_as_percent_of_the_mean_size": 6.6, "mean_absolute_difference_in_changes_between_members_as_percent_of_their_mean_size": 10.0}}}]}